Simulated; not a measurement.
{"material": "Pm-3m LiTl(100) on R-3 CrGeTe₃(0001)", "family": "metals on semiconductors and insulators", "design": {"substrate": "CrGeTe3", "film": "LiTl", "fit": 1}, "method": "One abrupt interface between two stoichiometric slabs in vacuum, at 0 K, with the film strained to the substrate. Indices are on the axes of each space group's standard setting. Each crystal was relaxed beforehand in r²SCAN+rVV10 in VASP. The learned potential PET-MAD ranked its faces and endings, and with D3 chose the arrangement, and but for magnetic metals and some other magnets set the film's thinning and inner displacements and each slab's far face, which DFT holds as they are. r²SCAN+rVV10 in our DFT code (PAW, 480 eV, dipole correction) relaxed up to 6 Å on each side of the interface, and the same atoms of each slab alone, for up to three pairs of endings. The values are those of the pair with the highest work of separation less the cost of its two cuts, which is the potential's less what the bare slabs gain in DFT. Band edges are those of the unstrained bulk crystals in HSE06, plus any spin–orbit shift, lined up by the atoms' potentials in each slab's middle, and followed to the interface along any field there. The spin–orbit shifts of CrGeTe₃ are HSE06's own, on that build. They're how far the whole zone's edges move, against the mean potential, when the coupling is turned on.", "check_against_measurements": {"summary": "The barriers were compared with published measurements on 249 pairs, whatever face was measured and with a pair's two barriers related by its measured gap, and were 0.45 eV off for electrons and 0.53 for holes (root mean square), with the largest misses on wide gaps. Their differences between two substrates under one metal beat predicting none, though for electrons only narrowly without the gaps of over 5 eV, but those between two metals on one substrate didn't: they were 0.44 eV off against 0.38, though 70% of those measured at 0.2 eV or more had the right sign. The works were compared with those of 62 pairs, mostly from liquid drops on ceramics or glass and then raised by 28% (the median by which the solid metals' calculated surface energies exceed their liquids' measured surface tensions), and were 0.76 J/m² too high on average, most of all on nitrides, SiC and diamond, and their differences were worse than predicting none (1.04 against 0.54 J/m²). The dipole is unchecked. Where two metals' barriers were calculated to differ by 0.65 eV or more, the measured difference was typically a third of that, so a ranking of metals is the calculation's, and may not hold in real contacts. The 25 electron barriers that were calculated at 0.6 eV or less, with 1.5 eV or more for holes, were 0.5 eV too low on average. About a fifth of the library was added after this comparison: most of its magnets, ordered alloys and semimetals, every crystal of over 24 atoms, and those with Pr, Nd or a noble gas. Eleven electron barriers with those metals, seven of them Cr's, were then 0.77 eV off, or 0.43 without Cr on BN, which was 2.2 eV too low. Three more were stopped unfinished.", "properties": {"electron barrier": {"bar": "missed, with an error in a change of substrate of 0.63 eV, against a bar of 0.40 and 1.31 for predicting no change", "least_change_taken_as_resolved": "0.65 eV"}, "hole barrier": {"bar": "missed, with an error in a change of substrate of 0.80 eV, against a bar of 0.40 and 1.71 for predicting no change", "least_change_taken_as_resolved": "0.8 eV"}}, "failed": {"a barrier's change between two metals on one substrate": "an error of 0.44 eV, against a bar of 0.40 and 0.38 for predicting no change", "work of separation": "an error in a change of 1.04 J/m², against a bar of 0.45 and 0.54 for predicting no change"}}, "known_limit": "Against measurements of liquid metals on crystals with a gap, this method's works of separation did worse than predicting no change. They are those of ideal, clean faces, and can be many times the measured ones, above all on diamond, SiC and nitrides. Our DFT code often warns that a k-mesh, which is shifted off Γ, lacks the crystal's symmetry. For 107 bulk crystals with that warning, the HSE06 gaps were within 0.1 eV of VASP's. Its effect on the slabs is untested.", "warnings": ["HSE06 can miss a magnet's gap by over 1 eV. It makes those of iron(III)'s and chromium(III)'s oxides too wide, and those of manganese(II)'s compounds too narrow.", "Nothing tests how far the two crystals would react in time, or whether this interface could be grown. Other faces, endings or oxygen contents can give very different values."], "caution": "Some of these results are doubtful; see the notes after them.", "substrate": {"formula": "CrGeTe3", "space_group": "R-3", "lattice_lengths_A": [6.875, 6.875, 20.793], "face": "(0001)", "cells_in_the_ending": 1, "outer_planes_before_relaxing": "Te₃, Ge at 0.5 Å, Cr₂ at 1.7 Å, Ge at 2.9 Å", "on_the_relaxed_bare_face": "each element's outermost atom lies at a depth of 0.0 Å for Te, 0.5 Å for Ge and 1.7 Å for Cr", "hse06_gap_eV": 0.55, "r2scan_rvv10_gap_without_spin_orbit_coupling_eV": 0.65, "spin_orbit_coupling_included": true, "bare_ionisation_energy_eV": 5.11, "bare_electron_affinity_eV": 4.56}, "film": {"formula": "LiTl", "space_group": "Pm-3m", "lattice_lengths_A": [3.43, 3.43, 3.43], "face": "(100)", "cells_in_the_ending": 1, "outer_planes_before_relaxing": "Li, Tl at 1.7 Å", "on_the_relaxed_bare_face": "each element's outermost atom lies at a depth of 0.0 Å for Li and 1.4 Å for Tl", "note": "The lattice lengths are the unstrained crystal's, and the bare levels the strained film's.", "bare_work_function_eV": 2.69}, "fit": "10 cells of LiTl(100) on 3 of CrGeTe₃(0001), with [001] along [2-1-10], in 122.8 Å² and 200 atoms; the film is strained by +4.2% and +0.2% in the plane and −1.9% along its normal", "values": {"electron_barrier_eV": 0.28, "hole_barrier_eV": 0.28, "work_of_separation_J_per_m2": 0.85, "shortest_distance_across_A": 2.54, "interface_dipole_eV": -2.15}, "standard_errors": {}, "definitions": {"electron_barrier_eV": "The substrate's conduction edge less the Fermi level.", "hole_barrier_eV": "The Fermi level less the substrate's valence edge.", "work_of_separation_J_per_m2": "The energy to part the interface into two relaxed slabs, with the film still strained.", "shortest_distance_across_A": "The shortest distance between an atom of the substrate and one of the film.", "interface_dipole_eV": "How far joining raises the film's levels against the substrate's, from where a common vacuum level puts them."}, "search": ["the learned potential PET-MAD, with D3's dispersion, relaxed 32 placings of 2 pairs of endings, and has a work of separation of 0.88 J/m² for this one", "CrGeTe₃ ends, before relaxing and in one cell of its face, in Te₃, Ge at 0.5 Å, Cr₂ at 1.7 Å, Ge at 2.9 Å", "LiTl ends, before relaxing and in one cell of its face, in Li, Tl at 1.7 Å", "the potential has no spin, and was given Al in place of Cr", "in the search, magnetic CrGeTe₃ kept its bulk's structure throughout"], "other_endings": ["in the same DFT with LiTl ending in Tl, Li at 1.7 Å, which ranks 0.37 J/m² behind: electron barrier 0.15 eV, hole barrier 0.40 eV, dipole −0.89 eV and work of separation 0.48 J/m², with a bare work function of 3.82 eV for LiTl and Tl–Te nearest across (its joined cell's furthest atom, of Tl, moved 0.10 Å)"], "bonding": "shortest distance across 2.54 Å (Li–Ge, the film's atom first); contacts within 1.17 times their covalent radii and 0.7 Å of both atoms' shortest: Li–Ge 2.4 per nm² at 2.54–2.67 Å, Li–Te 10.6 per nm² at 2.75–3.07 Å", "magnetism": ["bulk CrGeTe₃ is ferromagnetic, with 3.3 µB on Cr and 3.0 µB for each formula unit, which came lowest from 8 collinear starts in VASP's r²SCAN before it was relaxed, though another nearly ties with it; longer and non-collinear orders weren't tried, and the real crystal's may differ", "in our DFT code's spheres, which differ from VASP's, its magnetic atoms nearest the interface have 3.1 to 3.2 µB on Cr, against 3.2 µB on Cr at the bare face; inside the slab they have 3.2 µB on Cr", "CrGeTe₃'s spin–orbit shifts are for one arbitrary direction of its spins", "with spins started as in the bulk, the joined cell has 72.2 µB, and its parts 72.0"], "moments_of_the_structures_atoms_bohr_magnetons": [-0.09, -0.09, -0.09, 0.03, 3.2, 3.19, 0.03, -0.09, -0.09, -0.09, -0.09, -0.09, -0.09, 0.03, 3.2, 3.2, 0.03, -0.09, -0.09, -0.09, -0.09, -0.09, -0.09, 0.03, 3.2, 3.2, 0.03, -0.09, -0.09, -0.09, -0.09, -0.09, -0.1, 0.03, 3.16, 3.15, 0.01, -0.08, -0.09, -0.08, -0.09, -0.09, -0.09, 0.03, 3.2, 3.19, 0.03, -0.09, -0.09, -0.09, -0.09, -0.09, -0.09, 0.03, 3.2, 3.2, 0.03, -0.09, -0.09, -0.09, -0.09, -0.09, -0.09, 0.03, 3.2, 3.2, 0.03, -0.09, -0.09, -0.09, -0.1, -0.1, -0.09, 0.04, 3.13, 3.14, 0.01, -0.07, -0.08, -0.08, -0.09, -0.09, -0.09, 0.03, 3.2, 3.19, 0.03, -0.09, -0.09, -0.09, -0.09, -0.09, -0.09, 0.03, 3.2, 3.2, 0.03, -0.09, -0.09, -0.09, -0.09, -0.09, -0.09, 0.03, 3.2, 3.2, 0.03, -0.09, -0.09, -0.09, -0.1, -0.09, -0.1, 0.03, 3.15, 3.12, -0.0, -0.08, -0.07, -0.09, -0.0, -0.0, -0.0, -0.0, -0.0, 0.0, 0.0, 0.0, 0.0, -0.0, 0.0, -0.0, -0.0, 0.0, 0.0, 0.0, -0.0, -0.0, -0.0, -0.0, -0.0, -0.0, 0.0, -0.0, 0.0, -0.0, 0.0, -0.0, -0.0, 0.0, 0.0, 0.01, 0.0, -0.0, -0.0, -0.0, -0.0, 0.0, 0.0, 0.0, -0.0, -0.0, -0.0, -0.0, -0.0, -0.0, 0.0, 0.01, -0.0, -0.0, -0.0, -0.0, -0.0, 0.0, 0.0, 0.0, -0.0, -0.0, -0.0, -0.0, -0.0, -0.0, 0.0, 0.0, -0.0, -0.0, -0.0, -0.0, -0.0, -0.0, 0.0, 0.0, 0.0, -0.0, -0.0, -0.0, -0.0, 0.0, 0.0, 0.0], "structure": {"cell_A": [[6.875, 0.0, 0.0], [-3.438, 17.862, 0.0], [0.0, 0.0, 51.2]], "symbols": "Te Te Te Ge Cr Cr Ge Te Te Te Te Te Te Ge Cr Cr Ge Te Te Te Te Te Te Ge Cr Cr Ge Te Te Te Te Te Te Ge Cr Cr Ge Te Te Te Te Te Te Ge Cr Cr Ge Te Te Te Te Te Te Ge Cr Cr Ge Te Te Te Te Te Te Ge Cr Cr Ge Te Te Te Te Te Te Ge Cr Cr Ge Te Te Te Te Te Te Ge Cr Cr Ge Te Te Te Te Te Te Ge Cr Cr Ge Te Te Te Te Te Te Ge Cr Cr Ge Te Te Te Te Te Te Ge Cr Cr Ge Te Te Te Tl Li Tl Li Tl Li Tl Li Tl Li Tl Li Tl Li Tl Li Tl Li Tl Li Tl Li Tl Li Tl Li Tl Li Tl Li Tl Li Tl Li Tl Li Tl Li Tl Li Tl Li Tl Li Tl Li Tl Li Tl Li Tl Li Tl Li Tl Li Tl Li Tl Li Tl Li Tl Li Tl Li Tl Li Tl Li Tl Li Tl Li Tl Li Tl Li Tl Li", "substrate_atoms": 120, "positions_from_the_learned_potential_A": [[2.15, 12.11, 6.57], [-1.25, 13.67, 6.57], [2.54, 15.9, 6.57], [-0.0, 15.88, 7.11], [3.44, 13.89, 8.28], [-0.0, 11.91, 8.32], [-0.0, 15.88, 9.49], [1.29, 13.69, 10.02], [-2.19, 12.13, 10.02], [-2.54, 15.86, 10.02], [2.15, 16.08, 13.5], [-1.25, 17.64, 13.5], [-0.9, 13.91, 13.5], [3.44, 13.89, 14.04], [-3.44, 17.86, 15.21], [-0.0, 15.88, 15.25], [3.44, 13.89, 16.42], [1.29, 17.66, 16.95], [-2.19, 16.1, 16.95], [0.9, 13.87, 16.95], [-1.29, 14.09, 20.43], [2.19, 15.66, 20.43], [2.54, 11.93, 20.43], [3.44, 17.86, 20.97], [0.0, 15.88, 22.14], [3.44, 13.89, 22.18], [3.44, 17.86, 23.35], [-2.15, 15.68, 23.89], [1.25, 14.11, 23.89], [0.9, 17.84, 23.89], [2.15, 12.11, 27.36], [-1.25, 13.67, 27.36], [2.54, 15.9, 27.36], [-0.0, 15.88, 27.9], [3.44, 13.89, 29.07], [-0.0, 11.91, 29.11], [-0.0, 15.88, 30.28], [1.29, 13.69, 30.82], [-2.19, 12.13, 30.82], [-2.54, 15.86, 30.82], [2.15, 0.2, 6.57], [5.62, 1.76, 6.57], [2.54, 3.99, 6.57], [-0.0, 3.97, 7.11], [3.44, 1.98, 8.28], [6.88, 0.0, 8.32], [-0.0, 3.97, 9.49], [1.29, 1.78, 10.02], [4.69, 0.22, 10.02], [4.34, 3.95, 10.02], [2.15, 4.17, 13.5], [5.62, 5.73, 13.5], [5.97, 2.0, 13.5], [3.44, 1.98, 14.04], [3.44, 5.95, 15.21], [-0.0, 3.97, 15.25], [3.44, 1.98, 16.42], [1.29, 5.75, 16.95], [4.69, 4.19, 16.95], [0.9, 1.96, 16.95], [5.59, 2.19, 20.43], [2.19, 3.75, 20.43], [2.54, 0.02, 20.43], [3.44, 5.95, 20.97], [0.0, 3.97, 22.14], [3.44, 1.98, 22.18], [3.44, 5.95, 23.35], [4.72, 3.77, 23.89], [1.25, 2.21, 23.89], [0.9, 5.93, 23.89], [2.15, 0.2, 27.36], [5.62, 1.76, 27.36], [2.54, 3.99, 27.36], [-0.0, 3.97, 27.9], [3.44, 1.98, 29.07], [6.88, 0.0, 29.11], [-0.0, 3.97, 30.28], [1.29, 1.78, 30.82], [4.69, 0.22, 30.82], [4.34, 3.95, 30.82], [5.59, 6.16, 6.57], [2.19, 7.72, 6.57], [-0.9, 9.94, 6.57], [3.44, 9.92, 7.11], [0.0, 7.94, 8.28], [3.44, 5.95, 8.32], [3.44, 9.92, 9.49], [4.72, 7.74, 10.02], [1.25, 6.18, 10.02], [0.9, 9.9, 10.02], [-1.29, 10.12, 13.5], [2.19, 11.69, 13.5], [2.54, 7.96, 13.5], [-0.0, 7.94, 14.04], [0.0, 11.91, 15.21], [3.44, 9.92, 15.25], [-0.0, 7.94, 16.42], [-2.15, 11.71, 16.95], [1.25, 10.15, 16.95], [4.34, 7.92, 16.95], [2.15, 8.14, 20.43], [-1.25, 9.7, 20.43], [-0.9, 5.97, 20.43], [-0.0, 11.91, 20.97], [3.44, 9.92, 22.14], [-0.0, 7.94, 22.18], [-0.0, 11.91, 23.35], [1.29, 9.72, 23.89], [4.69, 8.16, 23.89], [4.34, 11.89, 23.89], [5.59, 6.16, 27.36], [2.19, 7.72, 27.36], [-0.9, 9.94, 27.36], [3.44, 9.92, 27.9], [0.0, 7.94, 29.07], [3.44, 5.95, 29.11], [3.44, 9.92, 30.28], [4.72, 7.74, 30.82], [1.25, 6.18, 30.82], [0.9, 9.9, 30.82], [1.14, 2.31, 44.63], [6.3, 0.53, 42.8], [1.14, 2.31, 41.27], [6.3, 0.53, 39.6], [1.14, 2.32, 37.92], [6.29, 0.5, 36.31], [1.11, 2.36, 34.7], [6.38, 0.54, 33.01], [4.58, 2.31, 44.63], [2.86, 0.53, 42.8], [4.57, 2.31, 41.27], [2.86, 0.53, 39.6], [4.58, 2.32, 37.92], [2.87, 0.54, 36.32], [4.59, 2.3, 34.68], [2.84, 0.63, 33.01], [1.14, 5.88, 44.63], [-0.57, 4.1, 42.8], [1.14, 5.89, 41.27], [-0.58, 4.11, 39.6], [1.14, 5.89, 37.92], [-0.61, 4.11, 36.35], [1.11, 5.87, 34.72], [-0.7, 4.16, 33.08], [4.58, 5.88, 44.63], [2.86, 4.1, 42.8], [4.57, 5.89, 41.27], [2.86, 4.11, 39.6], [4.58, 5.89, 37.92], [2.87, 4.11, 36.34], [4.56, 5.93, 34.68], [2.84, 4.14, 33.12], [1.14, 9.45, 44.63], [-0.57, 7.67, 42.8], [1.14, 9.46, 41.27], [-0.58, 7.68, 39.6], [1.14, 9.46, 37.92], [-0.6, 7.71, 36.31], [1.19, 9.47, 34.69], [-0.49, 7.69, 33.02], [4.58, 9.45, 44.63], [2.86, 7.67, 42.8], [4.57, 9.46, 41.27], [2.86, 7.68, 39.6], [4.58, 9.46, 37.92], [2.87, 7.68, 36.33], [4.54, 9.47, 34.6], [2.81, 7.58, 32.99], [1.14, 13.02, 44.63], [-0.57, 11.25, 42.8], [1.14, 13.03, 41.27], [-0.58, 11.25, 39.6], [1.14, 13.04, 37.92], [-0.59, 11.23, 36.32], [1.12, 13.02, 34.69], [-0.55, 11.21, 33.0], [-2.29, 13.02, 44.63], [2.86, 11.25, 42.8], [-2.3, 13.03, 41.27], [2.86, 11.25, 39.6], [-2.3, 13.04, 37.92], [2.87, 11.25, 36.34], [-2.3, 13.0, 34.67], [2.79, 11.3, 32.92], [1.14, 16.6, 44.63], [-0.57, 14.82, 42.8], [1.14, 16.6, 41.27], [-0.58, 14.82, 39.6], [1.14, 16.61, 37.92], [-0.59, 14.82, 36.33], [1.1, 16.59, 34.61], [-0.63, 14.73, 32.93], [-2.29, 16.6, 44.63], [2.86, 14.82, 42.8], [-2.3, 16.6, 41.27], [2.86, 14.82, 39.6], [-2.3, 16.61, 37.92], [2.86, 14.84, 36.3], [-2.26, 16.6, 34.66], [2.87, 14.79, 33.03]], "relaxed_positions_A": [[2.15, 12.11, 6.57], [-1.25, 13.67, 6.57], [2.54, 15.9, 6.57], [0.0, 15.88, 7.11], [3.44, 13.89, 8.28], [0.0, 11.91, 8.32], [0.0, 15.88, 9.49], [1.29, 13.69, 10.02], [-2.19, 12.13, 10.02], [-2.54, 15.86, 10.02], [2.15, 16.08, 13.5], [-1.25, 17.64, 13.5], [-0.9, 13.91, 13.5], [3.44, 13.89, 14.04], [-3.44, 17.86, 15.21], [0.0, 15.88, 15.25], [3.44, 13.89, 16.42], [1.29, 17.66, 16.95], [-2.19, 16.1, 16.95], [0.9, 13.87, 16.95], [-1.29, 14.09, 20.43], [2.19, 15.66, 20.43], [2.54, 11.93, 20.43], [3.44, 17.86, 20.97], [0.0, 15.88, 22.14], [3.44, 13.89, 22.18], [3.44, 17.86, 23.35], [-2.15, 15.68, 23.89], [1.25, 14.11, 23.89], [0.9, 17.84, 23.89], [2.19, 12.03, 27.33], [-1.22, 13.77, 27.35], [2.43, 15.87, 27.34], [0.0, 15.86, 28.28], [3.42, 13.88, 28.95], [-0.01, 11.91, 28.97], [0.03, 15.93, 30.77], [1.36, 13.51, 30.74], [-2.09, 12.27, 30.71], [-2.72, 15.85, 30.69], [2.15, 0.2, 6.57], [5.62, 1.76, 6.57], [2.54, 3.99, 6.57], [0.0, 3.97, 7.11], [3.44, 1.98, 8.28], [6.88, 0.0, 8.32], [0.0, 3.97, 9.49], [1.29, 1.78, 10.02], [4.69, 0.22, 10.02], [4.34, 3.95, 10.02], [2.15, 4.17, 13.5], [5.62, 5.73, 13.5], [5.97, 2.0, 13.5], [3.44, 1.98, 14.04], [3.44, 5.95, 15.21], [0.0, 3.97, 15.25], [3.44, 1.98, 16.42], [1.29, 5.75, 16.95], [4.69, 4.19, 16.95], [0.9, 1.96, 16.95], [5.59, 2.19, 20.43], [2.19, 3.75, 20.43], [2.54, 0.02, 20.43], [3.44, 5.95, 20.97], [0.0, 3.97, 22.14], [3.44, 1.98, 22.18], [3.44, 5.95, 23.35], [4.72, 3.77, 23.89], [1.25, 2.21, 23.89], [0.9, 5.93, 23.89], [2.24, 0.1, 27.33], [5.71, 1.88, 27.35], [2.43, 3.99, 27.35], [0.03, 3.98, 28.33], [3.46, 1.99, 28.93], [6.9, -0.02, 28.94], [0.08, 3.96, 30.82], [1.4, 1.57, 30.68], [4.82, 0.4, 30.65], [4.18, 3.98, 30.66], [5.59, 6.16, 6.57], [2.19, 7.72, 6.57], [-0.9, 9.94, 6.57], [3.44, 9.92, 7.11], [0.0, 7.94, 8.28], [3.44, 5.95, 8.32], [3.44, 9.92, 9.49], [4.72, 7.74, 10.02], [1.25, 6.18, 10.02], [0.9, 9.9, 10.02], [-1.29, 10.12, 13.5], [2.19, 11.69, 13.5], [2.54, 7.96, 13.5], [0.0, 7.94, 14.04], [0.0, 11.91, 15.21], [3.44, 9.92, 15.25], [0.0, 7.94, 16.42], [-2.15, 11.71, 16.95], [1.25, 10.15, 16.95], [4.34, 7.92, 16.95], [2.15, 8.14, 20.43], [-1.25, 9.7, 20.43], [-0.9, 5.97, 20.43], [0.0, 11.91, 20.97], [3.44, 9.92, 22.14], [0.0, 7.94, 22.18], [0.0, 11.91, 23.35], [1.29, 9.72, 23.89], [4.69, 8.16, 23.89], [4.34, 11.89, 23.89], [5.68, 6.05, 27.35], [2.24, 7.82, 27.31], [-1.01, 9.95, 27.32], [3.43, 9.94, 28.22], [0.02, 7.96, 28.92], [3.45, 5.97, 28.95], [3.45, 9.89, 30.71], [4.82, 7.57, 30.65], [1.38, 6.38, 30.7], [0.71, 9.93, 30.69], [1.12, 2.3, 44.66], [6.28, 0.53, 42.83], [1.11, 2.31, 41.31], [6.28, 0.53, 39.64], [1.12, 2.32, 37.95], [6.28, 0.51, 36.35], [1.1, 2.33, 34.7], [6.42, 0.52, 32.9], [4.56, 2.3, 44.66], [2.84, 0.53, 42.83], [4.55, 2.31, 41.31], [2.84, 0.53, 39.64], [4.56, 2.32, 37.95], [2.84, 0.52, 36.36], [4.53, 2.24, 34.71], [2.89, 0.53, 32.87], [1.12, 5.88, 44.66], [-0.6, 4.1, 42.83], [1.11, 5.89, 41.31], [-0.6, 4.1, 39.64], [1.12, 5.89, 37.95], [-0.64, 4.11, 36.37], [1.1, 5.9, 34.72], [-0.83, 4.13, 33.19], [4.56, 5.88, 44.66], [2.84, 4.1, 42.83], [4.55, 5.89, 41.31], [2.84, 4.1, 39.64], [4.56, 5.89, 37.95], [2.86, 4.11, 36.35], [4.52, 5.99, 34.71], [2.77, 4.13, 33.02], [1.12, 9.45, 44.66], [-0.6, 7.67, 42.83], [1.11, 9.46, 41.31], [-0.6, 7.68, 39.64], [1.12, 9.46, 37.95], [-0.6, 7.71, 36.35], [1.18, 9.47, 34.69], [-0.44, 7.71, 32.88], [4.56, 9.45, 44.66], [2.84, 7.67, 42.83], [4.55, 9.46, 41.31], [2.84, 7.68, 39.64], [4.56, 9.46, 37.95], [2.85, 7.7, 36.37], [4.56, 9.47, 34.61], [2.86, 7.67, 32.84], [1.12, 13.02, 44.66], [-0.6, 11.24, 42.83], [1.11, 13.03, 41.31], [-0.6, 11.25, 39.64], [1.12, 13.04, 37.95], [-0.61, 11.23, 36.34], [1.11, 13.01, 34.71], [-0.56, 11.24, 32.92], [-2.32, 13.02, 44.66], [2.84, 11.24, 42.83], [-2.32, 13.03, 41.31], [2.84, 11.25, 39.64], [-2.32, 13.04, 37.95], [2.86, 11.24, 36.37], [-2.33, 13.02, 34.71], [2.82, 11.34, 32.86], [1.12, 16.59, 44.66], [-0.6, 14.82, 42.83], [1.11, 16.6, 41.31], [-0.6, 14.82, 39.64], [1.12, 16.61, 37.95], [-0.58, 14.82, 36.36], [1.12, 16.6, 34.63], [-0.64, 14.7, 32.96], [-2.32, 16.59, 44.66], [2.84, 14.82, 42.83], [-2.32, 16.6, 41.31], [2.84, 14.82, 39.64], [-2.32, 16.61, 37.95], [2.83, 14.83, 36.34], [-2.27, 16.6, 34.68], [2.82, 14.8, 32.94]], "largest_force_eV_per_A": 0.061}, "notes_on_the_results": {"warnings": ["The comparison with measurements had no search of the whole zone, and took every spin–orbit shift from r²SCAN, so it doesn't test how the edges of CrGeTe₃ are found here."]}, "run_times": ["structure search with the learned potential PET-MAD and D3 (200 atoms): 180 s on 16 vCPUs (AMD EPYC).", "r²SCAN+rVV10 potentials and edges of a bulk crystal in our DFT code (10 atoms): 16 s on 16 vCPUs (AMD EPYC).", "HSE06 band edges of a bulk crystal in our DFT code (10 atoms): 57 s on 16 vCPUs (Intel Xeon).", "r²SCAN+rVV10 relaxation of a slab in our DFT code, 3 runs (200 atoms): 1,834 to 4,381 s each on 60 vCPUs (Intel Xeon).", "r²SCAN+rVV10 single point of a slab in our DFT code, 2 runs (200 atoms): 879 to 1,026 s each on 60 vCPUs (Intel Xeon).", "r²SCAN+rVV10 relaxation of a slab in our DFT code, 3 runs (80 to 120 atoms): 114 to 353 s each on 16 vCPUs (Intel Xeon).", "r²SCAN+rVV10 single point of a slab in our DFT code, 3 runs (80 to 120 atoms): 63 to 175 s each on 16 vCPUs (Intel Xeon).", "HSE06 band edges of CrGeTe₃, at listed points and over the zone, in our DFT code (10 atoms): 70 s on 16 vCPUs (AMD EPYC).", "HSE06 band edges of CrGeTe₃ over the zone, without and with spin–orbit coupling, each started from r²SCAN, in our DFT code (10 atoms): 4,321 s on 16 vCPUs (Intel Xeon)."]}